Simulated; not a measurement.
{"formula": "Ba3GaO4F", "space_group": "I4/mcm", "property": "band gap", "method": {"name": "HSE06, without phonons or spin–orbit coupling, but for the values that name the coupling", "program": "dft"}, "notes": ["Coordinates of k are in the reciprocal axes of the conventional cell."], "values": {"band_gap_eV": 5.67, "gap_type": "indirect", "valence_top_at": "zone-boundary point k = (0.5, 0.5, 0)", "conduction_bottom_at": "Γ", "least_direct_gap_eV": 5.77, "least_direct_gap_at": "Γ", "band_gap_with_spin_orbit_eV": 5.67}, "structure": {"cell": {"a": 7.231, "c": 11.728}, "sites": [["Ba", "4a", 0, 0, 0.25], ["Ba", "8h", 0.1687, 0.6687, 0], ["Ga", "4b", 0, 0.5, 0.25], ["O", "16l", 0.1413, 0.6413, 0.351], ["F", "4c", 0, 0, 0]], "relaxed_in": "r²SCAN", "starting_structure": "a guess, made by putting other elements into another crystal's structure, and relaxing or resizing it with learned potentials"}, "ground_state": {"method": "r²SCAN", "program": "dft", "energy_above_hull_meV_per_atom": 0, "band_gap_eV": 4.77, "magnetic_order": "none"}, "notes_on_the_results": {"notes": ["Spin–orbit coupling doesn't change the gap in r²SCAN on this structure, and so is taken not to change HSE06's."], "on_the_method": {"known_error": "In our tests on crystals other than halides to which it gave 4 to 6 eV, HSE06 missed 14 measured band gaps by 0.4 eV on average, nearly always too narrow, and 28 edges of absorption by as much, either way."}}, "run_times": {"this_property": ["HSE06 single point with band energies (18 atoms, 16 k-points, bands at 4 k-points): 20 s on 16 vCPUs (AMD EPYC).", "r²SCAN+SOC single point with band energies (18 atoms, 32 k-points, with a search for the band edges over many further k-points): 22 s on 16 vCPUs (AMD EPYC).", "Together these used 11 vCPU-minutes.", "Of these, the runs added for a study of the band edges with spin–orbit coupling (methods run: r²SCAN+SOC) used 5.9 vCPU-minutes.", "A calculation may also rest on runs that weren't added for it."]}}